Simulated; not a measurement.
{"material": "Cmcm TiSi₂(021) on P2₁/m HfS₃(001)", "family": "metals on semiconductors and insulators", "design": {"substrate": "HfS3", "film": "TiSi2 Cmcm", "fit": 1}, "method": "One abrupt interface between two stoichiometric slabs in vacuum, at 0 K, with the film strained to the substrate. Indices are on the axes of each space group's standard setting. Each crystal was relaxed beforehand in r²SCAN+rVV10 in VASP. The learned potential PET-MAD ranked its faces and endings, and with D3 chose the arrangement, and but for magnetic metals and some other magnets set the film's thinning and inner displacements and each slab's far face, which DFT holds as they are. r²SCAN+rVV10 in our DFT code (PAW, 480 eV, dipole correction) relaxed up to 6 Å on each side of the interface, and the same atoms of each slab alone, for up to three pairs of endings. The values are those of the pair with the highest work of separation less the cost of its two cuts, which is the potential's less what the bare slabs gain in DFT. Band edges are those of the unstrained bulk crystals in HSE06, plus any spin–orbit shift from r²SCAN in VASP, lined up by the atoms' potentials in each slab's middle, and followed to the interface along any field there.", "check_against_measurements": {"summary": "The barriers were compared with published measurements on 249 pairs, whatever face was measured and with a pair's two barriers related by its measured gap, and were 0.45 eV off for electrons and 0.53 for holes (root mean square), with the largest misses on wide gaps. Their differences between two substrates under one metal beat predicting none, though for electrons only narrowly without the gaps of over 5 eV, but those between two metals on one substrate didn't: they were 0.44 eV off against 0.38, though 70% of those measured at 0.2 eV or more had the right sign. The works were compared with those of 62 pairs, mostly from liquid drops on ceramics or glass and then raised by 28% (the median by which the solid metals' calculated surface energies exceed their liquids' measured surface tensions), and were 0.76 J/m² too high on average, most of all on nitrides, SiC and diamond, and their differences were worse than predicting none (1.04 against 0.54 J/m²). The dipole is unchecked. Where two metals' barriers were calculated to differ by 0.65 eV or more, the measured difference was typically a third of that, so a ranking of metals is the calculation's, and may not hold in real contacts. The 25 electron barriers that were calculated at 0.6 eV or less, with 1.5 eV or more for holes, were 0.5 eV too low on average. About a fifth of the library was added after this comparison: most of its magnets, ordered alloys and semimetals, every crystal of over 24 atoms, and those with Pr, Nd or a noble gas. Eleven electron barriers with those metals, seven of them Cr's, were then 0.77 eV off, or 0.43 without Cr on BN, which was 2.2 eV too low. Three more were stopped unfinished.", "properties": {"electron barrier": {"bar": "missed, with an error in a change of substrate of 0.63 eV, against a bar of 0.40 and 1.31 for predicting no change", "least_change_taken_as_resolved": "0.65 eV"}, "hole barrier": {"bar": "missed, with an error in a change of substrate of 0.80 eV, against a bar of 0.40 and 1.71 for predicting no change", "least_change_taken_as_resolved": "0.8 eV"}}, "failed": {"a barrier's change between two metals on one substrate": "an error of 0.44 eV, against a bar of 0.40 and 0.38 for predicting no change", "work of separation": "an error in a change of 1.04 J/m², against a bar of 0.45 and 0.54 for predicting no change"}}, "known_limit": "Against measurements of liquid metals on crystals with a gap, this method's works of separation did worse than predicting no change. They are those of ideal, clean faces, and can be many times the measured ones, above all on diamond, SiC and nitrides.", "warnings": ["Nothing tests how far the two crystals would react in time, or whether this interface could be grown. Other faces, endings or oxygen contents can give very different values."], "caution": "Some of these results are doubtful; see the notes after them.", "substrate": {"formula": "HfS3", "space_group": "P2_1/m", "lattice_lengths_A": [5.096, 3.591, 8.996], "face": "(001)", "cells_in_the_ending": 1, "outer_planes_before_relaxing": "S₂, Hf at 1.6 Å, S at 2.5 Å", "on_the_relaxed_bare_face": "each element's outermost atom lies at a depth of 0.0 Å for S and 1.6 Å for Hf", "hse06_gap_eV": 1.94, "r2scan_rvv10_gap_without_spin_orbit_coupling_eV": 1.41, "spin_orbit_coupling_included": true, "bare_ionisation_energy_eV": 6.54, "bare_electron_affinity_eV": 4.6}, "film": {"formula": "TiSi2", "space_group": "Cmcm", "lattice_lengths_A": [3.522, 13.501, 3.563], "face": "(021)", "cells_in_the_ending": 1, "outer_planes_before_relaxing": "Si, Si at 0.4 Å, Ti₂ at 1.2 Å, Si at 1.9 Å", "on_the_relaxed_bare_face": "each element's outermost atom lies at a depth of 0.0 Å for Si and 1.0 Å for Ti", "note": "The lattice lengths are the unstrained crystal's, and the bare levels the strained film's.", "bare_work_function_eV": 4.94}, "fit": "2 cells of TiSi₂(021) on 3 of HfS₃(001), with [100] along [010], in 54.9 Å² and 120 atoms; the film is strained by +1.9% and +0.1% in the plane and −0.5% along its normal", "values": {"electron_barrier_eV": 0.06, "hole_barrier_eV": 1.88, "work_of_separation_J_per_m2": 0.75, "shortest_distance_across_A": 2.23, "interface_dipole_eV": 0.28}, "standard_errors": {"electron_barrier_eV": 0.2, "hole_barrier_eV": 0.2, "interface_dipole_eV": 0.2}, "definitions": {"electron_barrier_eV": "The substrate's conduction edge less the Fermi level.", "hole_barrier_eV": "The Fermi level less the substrate's valence edge.", "work_of_separation_J_per_m2": "The energy to part the interface into two relaxed slabs, with the film still strained.", "shortest_distance_across_A": "The shortest distance between an atom of the substrate and one of the film.", "interface_dipole_eV": "How far joining raises the film's levels against the substrate's, from where a common vacuum level puts them.", "standard_errors": "Rough allowances for tied endings, a field in a slab, charge in r²SCAN's bands or a semimetal's gap on the k-mesh. They aren't statistical, and leave out the method's own error."}, "search": ["the learned potential PET-MAD, with D3's dispersion, relaxed 32 placings, and has a work of separation of 1.11 J/m² for this one", "HfS₃ ends, before relaxing and in one cell of its face, in S₂, Hf at 1.6 Å, S at 2.5 Å", "TiSi₂ ends, before relaxing and in one cell of its face, in Si, Si at 0.4 Å, Ti₂ at 1.2 Å, Si at 1.9 Å"], "other_endings": [], "bonding": "shortest distance across 2.23 Å (Si–S, the film's atom first); contacts within 1.17 times their covalent radii and 0.7 Å of both atoms' shortest: Si–S 5.5 per nm² at 2.23–2.45 Å, Ti–S 3.6 per nm² at 2.46–2.87 Å", "structure": {"cell_A": [[3.591, 0.0, 0.0], [0.0, 15.287, 0.0], [0.0, 0.0, 50.4]], "symbols": "S S Hf S S Hf S S S S Hf S S Hf S S S S Hf S S Hf S S S S Hf S S Hf S S S S Hf S S Hf S S S S Hf S S Hf S S S S Hf S S Hf S S S S Hf S S Hf S S S S Hf S S Hf S S Si Si Ti Ti Si Si Si Si Ti Ti Si Si Si Si Ti Ti Si Si Si Si Ti Ti Si Si Si Si Ti Ti Si Si Si Si Ti Ti Si Si Si Si Ti Ti Si Si Si Si Ti Ti Si Si", "substrate_atoms": 72, "positions_from_the_learned_potential_A": [[0.9, 4.94, 6.58], [0.89, 1.92, 6.59], [2.69, 0.88, 8.14], [2.69, 3.43, 9.04], [0.9, 0.87, 9.98], [0.9, 3.42, 10.88], [2.69, 2.38, 12.43], [2.69, 4.45, 12.44], [0.9, 1.02, 15.48], [0.9, 3.1, 15.5], [2.69, 2.05, 17.05], [2.69, 4.6, 17.95], [0.9, 2.05, 18.9], [0.9, 4.6, 19.8], [2.69, 3.56, 21.35], [2.69, 0.54, 21.36], [0.9, 2.2, 24.4], [0.9, 4.28, 24.42], [2.69, 3.23, 25.96], [2.68, 0.69, 26.87], [0.88, 3.24, 27.83], [0.89, 0.71, 28.71], [0.67, 4.31, 30.79], [1.55, 2.39, 30.61], [0.9, 10.03, 6.58], [0.89, 7.01, 6.59], [2.69, 5.97, 8.14], [2.69, 8.52, 9.04], [0.9, 5.97, 9.98], [0.9, 8.52, 10.88], [2.69, 7.48, 12.43], [2.69, 9.55, 12.44], [0.9, 6.12, 15.48], [0.9, 8.19, 15.5], [2.69, 7.15, 17.05], [2.69, 9.7, 17.95], [0.9, 7.15, 18.9], [0.9, 9.7, 19.8], [2.69, 8.65, 21.35], [2.69, 5.63, 21.36], [0.9, 7.3, 24.4], [0.9, 9.37, 24.42], [2.69, 8.33, 25.96], [2.71, 5.77, 26.87], [0.91, 8.33, 27.8], [0.92, 5.74, 28.67], [2.74, 9.66, 30.28], [2.73, 6.9, 30.05], [0.9, 15.13, 6.58], [0.89, 12.11, 6.59], [2.69, 11.07, 8.14], [2.69, 13.62, 9.04], [0.9, 11.07, 9.98], [0.9, 13.61, 10.88], [2.69, 12.57, 12.43], [2.69, 14.64, 12.44], [0.9, 11.22, 15.48], [0.9, 13.29, 15.5], [2.69, 12.25, 17.05], [2.69, 14.79, 17.95], [0.9, 12.24, 18.9], [0.9, 14.79, 19.8], [2.69, 13.75, 21.35], [2.69, 10.73, 21.36], [0.9, 12.39, 24.4], [0.9, 14.47, 24.42], [2.69, 13.42, 25.96], [2.72, 10.88, 26.92], [0.9, 13.4, 27.86], [0.93, 10.85, 28.73], [2.66, 15.12, 30.25], [2.74, 11.81, 30.44], [1.01, 3.54, 43.82], [1.01, 0.03, 43.44], [2.81, 5.13, 42.78], [2.8, 1.91, 42.55], [2.81, 14.59, 41.96], [1.01, 3.75, 41.52], [1.01, 1.5, 40.74], [2.81, 6.08, 40.33], [2.81, 3.51, 39.67], [2.8, 0.2, 39.4], [1.01, 5.29, 38.79], [1.01, 2.16, 38.42], [1.01, 15.21, 37.59], [2.81, 4.45, 37.22], [2.81, 1.91, 36.55], [2.81, 13.88, 36.33], [1.02, 3.68, 35.65], [1.03, 0.51, 35.29], [2.78, 5.94, 34.57], [2.81, 2.87, 34.0], [2.85, 0.15, 33.47], [0.96, 4.74, 33.2], [1.06, 1.91, 32.69], [1.05, 13.92, 32.22], [2.81, 11.18, 43.82], [2.81, 7.67, 43.44], [1.01, 12.78, 42.78], [1.01, 9.55, 42.55], [1.01, 6.95, 41.96], [2.81, 11.39, 41.52], [2.8, 9.14, 40.74], [1.01, 13.72, 40.33], [1.01, 11.15, 39.67], [1.01, 7.85, 39.4], [2.81, 12.94, 38.79], [2.81, 9.8, 38.42], [2.81, 7.57, 37.59], [1.01, 12.09, 37.2], [1.01, 9.55, 36.57], [1.0, 6.24, 36.36], [2.81, 11.31, 35.61], [2.79, 8.21, 35.32], [1.02, 13.55, 34.51], [1.01, 10.43, 33.92], [0.99, 7.79, 33.63], [2.81, 12.24, 33.12], [2.79, 9.37, 32.62], [2.76, 6.49, 32.22]], "relaxed_positions_A": [[0.9, 4.94, 6.58], [0.89, 1.92, 6.59], [2.69, 0.88, 8.14], [2.69, 3.43, 9.04], [0.9, 0.87, 9.98], [0.9, 3.42, 10.88], [2.69, 2.38, 12.43], [2.69, 4.45, 12.44], [0.9, 1.02, 15.48], [0.9, 3.1, 15.5], [2.69, 2.05, 17.05], [2.69, 4.6, 17.95], [0.9, 2.05, 18.9], [0.9, 4.6, 19.8], [2.69, 3.56, 21.35], [2.69, 0.54, 21.36], [0.9, 2.2, 24.4], [0.9, 4.28, 24.42], [2.69, 3.23, 25.96], [2.7, 0.7, 26.85], [0.88, 3.24, 27.83], [0.92, 0.71, 28.72], [0.68, 4.31, 30.8], [1.57, 2.39, 30.62], [0.9, 10.03, 6.58], [0.89, 7.01, 6.59], [2.69, 5.97, 8.14], [2.69, 8.52, 9.04], [0.9, 5.97, 9.98], [0.9, 8.52, 10.88], [2.69, 7.48, 12.43], [2.69, 9.55, 12.44], [0.9, 6.12, 15.48], [0.9, 8.19, 15.5], [2.69, 7.15, 17.05], [2.69, 9.7, 17.95], [0.9, 7.15, 18.9], [0.9, 9.7, 19.8], [2.69, 8.65, 21.35], [2.69, 5.63, 21.36], [0.9, 7.3, 24.4], [0.9, 9.37, 24.42], [2.69, 8.33, 25.96], [2.69, 5.76, 26.87], [0.91, 8.33, 27.8], [0.91, 5.76, 28.71], [2.72, 9.76, 30.27], [2.7, 6.92, 30.09], [0.9, 15.13, 6.58], [0.89, 12.11, 6.59], [2.69, 11.07, 8.14], [2.69, 13.62, 9.04], [0.9, 11.07, 9.98], [0.9, 13.61, 10.88], [2.69, 12.57, 12.43], [2.69, 14.64, 12.44], [0.9, 11.22, 15.48], [0.9, 13.29, 15.5], [2.69, 12.25, 17.05], [2.69, 14.79, 17.95], [0.9, 12.24, 18.9], [0.9, 14.79, 19.8], [2.69, 13.75, 21.35], [2.69, 10.73, 21.36], [0.9, 12.39, 24.4], [0.9, 14.47, 24.42], [2.69, 13.42, 25.96], [2.71, 10.88, 26.88], [0.9, 13.42, 27.83], [0.92, 10.87, 28.73], [2.7, 15.12, 30.23], [2.73, 11.88, 30.38], [1.01, 3.56, 43.92], [1.0, 0.05, 43.54], [2.8, 5.16, 42.88], [2.8, 1.93, 42.65], [2.8, 14.61, 42.06], [1.0, 3.77, 41.62], [1.0, 1.52, 40.84], [2.8, 6.1, 40.43], [2.8, 3.53, 39.77], [2.8, 0.23, 39.5], [1.0, 5.31, 38.89], [1.0, 2.18, 38.52], [1.0, 15.23, 37.69], [2.8, 4.47, 37.28], [2.8, 1.89, 36.61], [2.8, 13.87, 36.41], [1.01, 3.66, 35.72], [1.02, 0.49, 35.38], [2.78, 5.93, 34.61], [2.8, 2.84, 34.0], [2.82, 0.1, 33.56], [0.94, 4.71, 33.22], [1.05, 1.86, 32.72], [1.02, 13.88, 32.34], [2.8, 11.2, 43.92], [2.8, 7.69, 43.54], [1.01, 12.8, 42.88], [1.0, 9.57, 42.65], [1.01, 6.97, 42.06], [2.8, 11.42, 41.62], [2.8, 9.16, 40.84], [1.0, 13.75, 40.43], [1.0, 11.17, 39.77], [1.0, 7.87, 39.5], [2.8, 12.96, 38.89], [2.8, 9.83, 38.52], [2.8, 7.59, 37.69], [1.0, 12.1, 37.28], [1.0, 9.53, 36.67], [1.0, 6.25, 36.42], [2.8, 11.26, 35.69], [2.79, 8.18, 35.41], [1.01, 13.52, 34.62], [1.0, 10.41, 33.98], [0.99, 7.78, 33.69], [2.8, 12.22, 33.22], [2.79, 9.41, 32.7], [2.77, 6.45, 32.27]], "largest_force_eV_per_A": 0.047}, "notes_on_the_results": {"warnings": ["The Fermi level has reached r²SCAN's own conduction band, whose carriers hold it back, so the barriers are less sure. The edges are read just behind the relaxed atoms.", "The joined cell has rearranged, moving an atom of S in HfS₃ by 2.1 Å, and another search could end elsewhere.", "The crystals have begun to react or mix, and the values include that. These atoms have lost at least half of their shortest bonds to their own crystal, and are bonded to the other: 1 S of HfS₃ (from S to Si)."]}, "run_times": ["structure search with the learned potential PET-MAD and D3 (120 atoms): 207 s on 16 vCPUs (AMD EPYC).", "r²SCAN+rVV10 potentials and edges of a bulk crystal in our DFT code (8 atoms): 7 s on 16 vCPUs (Intel Xeon).", "HSE06 band edges of a bulk crystal in our DFT code (8 atoms): 13 s on 16 vCPUs (Intel Xeon).", "r²SCAN+rVV10 relaxation of a slab in our DFT code, 3 runs (48 to 120 atoms): 62 to 1,003 s each on 16 vCPUs (Intel Xeon).", "r²SCAN+rVV10 single point of a slab in our DFT code, 3 runs (48 to 120 atoms): 33 to 791 s each on 16 vCPUs (Intel Xeon)."]}